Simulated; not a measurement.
{"property": "binding of a point defect to a dislocation", "host": "Cu", "host_structure": "fcc", "dislocation": "1/2⟨110⟩ 60° dislocation", "burgers_vector": "1/2⟨110⟩, 2.52 Å long", "line": "⟨110⟩", "glide_plane": "{111}", "defect": "Ti in place of Cu", "series": ["Substitutes for Cu, and its vacancy, at the 1/2⟨110⟩ 60° dislocation in Cu, by defect", "Ti in place of Cu at the dislocations of Cu, by dislocation", "Substitutional Ti at the 1/2⟨110⟩ 60° dislocation in fcc elements, by host"], "definition": "The defect's energy in the perfect crystal less that at its best place found at the core, each over the same cell without it, so that a positive value means attraction. The defect is defined by the atoms added and removed, and may take any shape.", "cell": "A periodic cell of 630 atoms, 7.6 Å long along the line, has two straight dislocations of opposite sign. Each lies 22 Å from the nearest other, and the cell was strained to cancel its mean normal stresses across the line, which leaves shear stresses of up to 0.9 GPa. Like dislocations repeat every 38 Å on a glide plane, which makes a split or spread core narrower than a lone one. One dislocation takes the defect.", "method": "Plane-wave PAW DFT in our DFT code, at 0 K, with no vibrations or spin–orbit coupling. Every run has a cutoff of 330 eV (the middle of its fade, and below the program's default for many elements), with our DFT code's larger frozen core for Cu, and Gaussian smearing of 0.25 eV. PBEsol relaxed the structures, at its own lattice. The values in r²SCAN and RPBE are single points on those, scaled to each one's own volume. Each supercell's energy follows our DFT code's search for lower electronic states, magnetic ones included. The reference is a perfect supercell of 243 atoms with the same length along the line. Forces are under 0.02 eV/Å, with the atoms over 10 Å across the line from the defect held, on a 1×1×2 k-mesh that is shifted by a quarter step. Half-shifted meshes of 2×3×8 and 3×3×8 in the two cells, run from the same moments with no new search, change PBEsol's binding by -0.04 eV, which is added to each method's value. They also decide between places within 0.08 eV.", "search": "At the core the learned potential PET-MAD made 42 relaxations, from unlike sites and from random leaps. DFT relaxed 4 structures: the lowest of those and some sites picked for their strain or bonding. The perfect crystal was searched likewise, with 1 in DFT.", "known_errors": "This kind of calculation narrowly missed its check against measurements. r²SCAN gave 9 of 13 bindings within a factor of 1.5 (median error 18%), while H in Al, N in Fe, O in Ta and Ag in Al were 36 to 70% too weak. Differences between like cases had 13 of 16 signs right, but a median error of 53%, where 50% was allowed. That covers only the hosts Al, Fe, Ni, Cu, Ag, Ta and W. In a test with embedded-atom potentials, this cell bound a vacancy 15% more strongly in Al and 26% more strongly in Cu than a cell over twice as wide. In 5 DFT repeats, a line at least half as long again changed the binding by 0.015 eV (3%) on average. In 11 random cases, a search twice as wide and from another seed changed none by over 0.03 eV (3%). On nine bindings in Al, Cu, Mo and W, eight of them in smaller cells, r²SCAN in VASP differed by 0.012 eV (2%) on average, and by at most 0.035 eV (9%). On 27 in Al, Nb and Ta it differed by 0.029 eV (4%) on average, and most for Fe, whose moments differed too: by 0.12 eV (14%) in Ta, and by 0.23 eV in Nb, where our DFT code found no binding. In 58 tests of r²SCAN, PBEsol and RPBE on small cells, these settings gave forces within 0.5% of those at 600 eV with the default cores.", "binding_energy_eV": {"PBEsol": 0.21, "r²SCAN": 0.21, "RPBE": 0.15}, "agreement": "All find attraction. They span 0.06 eV, or 32% of their mean size.", "by_place": {"about": "PBEsol's binding at each unlike place that it relaxed, on the relaxations' mesh, plus the finer meshes' change of the best place's binding. So the other rows can be 0.1 eV off.", "columns": ["x from the core's middle (Å)", "y", "the clean site's volume (% over the crystal's)", "nearest atoms", "binding (eV)"], "rows": [[-3.2, 1.2, 5.9, "13 Cu at 2.50–2.92 Å", 0.21], [-5.5, 1.3, 5.1, "13 Cu at 2.50–3.03 Å", 0.19], [15.7, -0.4, -0.2, "12 Cu at 2.54–2.57 Å", 0.01, "between the dislocations"], [-3.3, -0.8, -2.9, "12 Cu at 2.46–3.04 Å", -0.22]]}, "structures_in_PBEsol": {"about": "Of the main states. Atoms are given in Å from the guest, with z along the line, and at the core y normal to {111}. The crystal's nearest neighbours are 2.52 Å apart. A Löwdin charge depends on its basis, and suits only a comparison of the two places.", "clean_core": {"atoms_unlike_the_crystal's_by_common_neighbour_analysis_in_2.52_ang_of_line": {"hcp": 6, "other": 5}}, "at_the_core": {"ang_from_the_core's_middle": 3.5, "side": "away from the extra half-plane (stretched)", "clean_site's_Voronoi_volume_percent_over_the_crystal's": 5.9, "nearest_atoms": "13 Cu at 2.50–2.92 Å", "ang_off_its_site": 0.03, "host_atoms_that_moved_over_0.3_bonds": 0, "Lowdin_charge_e": -0.08, "moment_added_to_the_cell_muB": 0.0, "atoms": ["Ti 0.00 0.00 0.00", "Cu -0.08 -2.17 1.24", "Cu -0.01 0.01 2.54", "Cu -0.02 0.00 -2.54", "Cu -0.08 -2.16 -1.33", "Cu -0.80 2.10 -1.19", "Cu 1.53 2.08 0.11", "Cu -0.79 2.09 1.36", "Cu -2.37 0.11 -1.27", "Cu -2.37 0.10 1.28", "Cu 2.38 0.03 -1.26", "Cu 2.38 0.03 1.28", "Cu 1.96 -2.07 -0.06", "Cu -2.12 -2.01 -0.04", "Cu 1.48 2.03 -2.41", "Cu 1.49 2.03 2.62", "Cu -3.06 2.16 0.07", "Cu 1.97 -2.07 2.46"]}, "in_the_perfect_crystal": {"nearest_atoms": "12 Cu at 2.54–2.56 Å", "ang_off_its_site": 0.0, "host_atoms_that_moved_over_0.3_bonds": 0, "Lowdin_charge_e": -0.13, "moment_added_to_the_cell_muB": 0.0, "atoms": ["Ti 0.00 0.00 0.00", "Cu 0.00 0.00 -2.54", "Cu 0.00 0.00 2.54", "Cu -2.22 0.00 1.28", "Cu 2.22 0.00 -1.28", "Cu -2.22 0.00 -1.28", "Cu 2.22 0.00 1.28", "Cu -1.48 -2.09 0.00", "Cu 0.74 -2.09 -1.28", "Cu -0.74 2.09 1.28", "Cu 1.48 2.09 0.00", "Cu -0.74 2.09 -1.28", "Cu 0.74 -2.09 1.28", "Cu -1.45 -2.05 -2.52", "Cu 1.45 2.05 2.52", "Cu 1.45 2.05 -2.52", "Cu -1.45 -2.05 2.52", "Cu -2.91 2.06 0.00", "Cu 2.91 -2.06 0.00"]}}, "run_times": ["PBEsol relaxation of the host alone in the dipole's cell, with a search for lower electronic states, in our DFT code (630 atoms): 127 s on one H100.", "a search of a defect's sites and shapes, with the learned potential PET-MAD, 2 runs (243 to 630 atoms): 115 to 173 s each on 16 vCPUs (AMD EPYC).", "PBEsol relaxation of the defect in the dipole's cell, with a search for lower electronic states, in our DFT code, 4 runs (630 atoms): 127 to 144 s each on one H200.", "PBEsol single point of the host alone in the dipole's cell, on a finer mesh, in our DFT code (630 atoms): 132 s on one H100.", "PBEsol single point of the defect in the dipole's cell, on a finer mesh, in our DFT code, 2 runs (630 atoms): 117 to 122 s each on one H200.", "r²SCAN single point of the defect in the dipole's cell, with a search for lower electronic states, in our DFT code (630 atoms): 232 s on one H200.", "r²SCAN single point of the host alone in the dipole's cell, with a search for lower electronic states, in our DFT code (630 atoms): 168 s on one H200.", "RPBE single point of the defect in the dipole's cell, with a search for lower electronic states, in our DFT code (630 atoms): 136 s on one H200.", "RPBE single point of the host alone in the dipole's cell, with a search for lower electronic states, in our DFT code (630 atoms): 108 s on one H200.", "PBEsol relaxation of the host alone in the perfect supercell, with a search for lower electronic states, in our DFT code (243 atoms): 452 s on 16 vCPUs (AMD EPYC).", "PBEsol relaxation of the defect in the perfect supercell, with a search for lower electronic states, in our DFT code (243 atoms): 939 s on 16 vCPUs (AMD EPYC).", "PBEsol single point of the host alone in the perfect supercell, on a finer mesh, in our DFT code (243 atoms): 25 s on one H100.", "PBEsol single point of the defect in the perfect supercell, on a finer mesh, in our DFT code (243 atoms): 24 s on one H200.", "r²SCAN single point of the defect in the perfect supercell, with a search for lower electronic states, in our DFT code (243 atoms): 1,285 s on 16 vCPUs (Intel Xeon).", "r²SCAN single point of the host alone in the perfect supercell, with a search for lower electronic states, in our DFT code (243 atoms): 711 s on 16 vCPUs (AMD EPYC).", "RPBE single point of the defect in the perfect supercell, with a search for lower electronic states, in our DFT code (243 atoms): 738 s on 16 vCPUs (Intel Xeon).", "RPBE single point of the host alone in the perfect supercell, with a search for lower electronic states, in our DFT code (243 atoms): 420 s on 16 vCPUs (AMD EPYC)."]}